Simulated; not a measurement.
{"material": "Fm-3m PbSe(110) on P4₂/nmc ZrO₂(100)", "family": "junctions of semiconductors and insulators", "design": {"substrate": "ZrO2 P4_2/nmc", "film": "PbSe", "fit": 1}, "method": "One abrupt interface between two stoichiometric slabs in vacuum, at 0 K, with the film strained to the substrate. Indices are on the axes of each space group's standard setting. Each crystal was relaxed beforehand in r²SCAN+rVV10 in VASP. The learned potential PET-MAD ranked its faces and endings, and with D3 chose the arrangement, and but for magnetic metals and some other magnets set the film's thinning and inner displacements and each slab's far face, which DFT holds as they are. r²SCAN+rVV10 in our DFT code (PAW, 480 eV, dipole correction) relaxed up to 6 Å on each side of the interface, and the same atoms of each slab alone, for up to three pairs of endings. The values are those of the pair with the highest work of separation less the cost of its two cuts, which is the potential's less what the bare slabs gain in DFT. Band edges are those of the unstrained bulk crystals in HSE06, plus any spin–orbit shift, lined up by the atoms' potentials in each slab's middle, and followed to the interface along any field there. The spin–orbit shifts of PbSe are HSE06's own, on that build. They're how far the whole zone's edges move, against the mean potential, when the coupling is turned on. The spin–orbit shifts of ZrO₂ are from r²SCAN in VASP.", "check_against_measurements": {"summary": "The valence offsets were compared with published measurements on 103 pairs, whatever face was measured, and the conduction offsets on 40, many of them derived from measured gaps. They were 0.91 and 0.93 eV off (root mean square). Half of the valence offsets were within 0.38 eV, but 19 missed by over 1 eV, and the worst by 3.9 eV. Sorted afterwards, those with a face that is said to be made neutral by a partly filled plane, or with a warning of a field, did no better than predicting no change, and those with a gap of over 6 eV were about 1.2 eV off. The work and the dipole are unchecked. About a fifth of the library was added after this comparison: most of its magnets, ordered alloys and semimetals, every crystal of over 24 atoms, and those with Pr, Nd or a noble gas.", "properties": {"valence offset": {"bar": "missed, with a mean error in a change of 0.92 eV, against a bar of 0.35 and 1.76 for predicting no change", "least_change_taken_as_resolved": "0.95 eV"}, "conduction offset": {"bar": "missed, with a mean error in a change of 0.70 eV, against a bar of 0.35 and 1.42 for predicting no change", "least_change_taken_as_resolved": "0.95 eV"}}}, "known_limit": "Our DFT code often warns that a k-mesh, which is shifted off Γ, lacks the crystal's symmetry. For 107 bulk crystals with that warning, the HSE06 gaps were within 0.1 eV of VASP's. Its effect on the slabs is untested.", "warnings": ["Nothing tests how far the two crystals would react in time, or whether this interface could be grown. Other faces, endings or oxygen contents can give very different values."], "caution": "Some of these results are doubtful; see the notes after them.", "substrate": {"formula": "ZrO2", "space_group": "P4_2/nmc", "lattice_lengths_A": [3.596, 3.596, 5.201], "face": "(100)", "cells_in_the_ending": 1, "outer_planes_before_relaxing": "ZrO₂, ZrO₂ at 1.8 Å", "on_the_relaxed_bare_face": "each element's outermost atom lies at a depth of 0.0 Å for O and 0.3 Å for Zr", "hse06_gap_eV": 5.69, "r2scan_rvv10_gap_without_spin_orbit_coupling_eV": 4.58, "spin_orbit_coupling_included": true, "bare_ionisation_energy_eV": 7.11, "bare_electron_affinity_eV": 1.41}, "film": {"formula": "PbSe", "space_group": "Fm-3m", "lattice_lengths_A": [6.145, 6.145, 6.145], "face": "(110)", "cells_in_the_ending": 1, "outer_planes_before_relaxing": "PbSe, PbSe at 2.2 Å", "on_the_relaxed_bare_face": "each element's outermost atom lies at a depth of 0.0 Å for Se and 0.1 Å for Pb", "note": "The lattice lengths are the unstrained crystal's, and the bare levels the strained film's.", "hse06_gap_eV": 0.15, "r2scan_rvv10_gap_without_spin_orbit_coupling_eV": 0.57, "spin_orbit_coupling_included": true, "bare_ionisation_energy_eV": 4.71, "bare_electron_affinity_eV": 4.55}, "fit": "2 cells of PbSe(110) on 3 of ZrO₂(100), with [001] along [011], in 56.1 Å² and 143 atoms; the film is strained by +3.7% and +1.4% in the plane and −1.9% along its normal", "values": {"valence_offset_eV": 3.05, "conduction_offset_eV": -2.49, "work_of_separation_J_per_m2": 0.8, "shortest_distance_across_A": 2.31, "interface_dipole_eV": 0.65, "alignment": "straddling (type I), with the lower conduction edge in PbSe and the higher valence edge in PbSe"}, "standard_errors": {}, "definitions": {"valence_offset_eV": "The film's valence edge less the substrate's.", "conduction_offset_eV": "The film's conduction edge less the substrate's.", "work_of_separation_J_per_m2": "The energy to part the interface into two relaxed slabs, with the film still strained.", "shortest_distance_across_A": "The shortest distance between an atom of the substrate and one of the film.", "interface_dipole_eV": "How far joining raises the film's levels against the substrate's, from where a common vacuum level puts them."}, "search": ["the learned potential PET-MAD, with D3's dispersion, relaxed 32 placings, and has a work of separation of 0.84 J/m² for this one", "ZrO₂ ends, before relaxing and in one cell of its face, in ZrO₂, ZrO₂ at 1.8 Å", "PbSe ends, before relaxing and in one cell of its face, in PbSe, PbSe at 2.2 Å"], "other_endings": [], "bonding": "shortest distance across 2.31 Å (Pb–O, the film's atom first); contacts within 1.17 times their covalent radii and 0.7 Å of both atoms' shortest: Pb–O 5.3 per nm² at 2.31–2.44 Å, Se–Zr 5.3 per nm² at 2.78–3.01 Å", "structure": {"cell_A": [[3.596, 5.201, 0.0], [-7.192, 5.201, 0.0], [0.0, 0.0, 56.0]], "symbols": "Zr O O Zr O O Zr O O Zr O O Zr O O Zr O O Zr O O Zr O O Zr O O Zr O O Zr O O Zr O O Zr O O Zr O O Zr O O Zr O O Zr O O Zr O O Zr O O Zr O O Zr O O Zr O O Zr O O Zr O O Zr O O Zr O O Zr O O Zr O O Zr O O Zr O O Zr O O Zr O O Zr O O Pb Se Pb Se Pb Se Pb Se Pb Se Pb Se Pb Se Pb Se Pb Se Pb Se Pb Se Pb Se Pb Se Pb Se Pb Se Pb Se Pb Se Pb Se Pb Se Pb Se Pb Se Pb Se", "substrate_atoms": 99, "positions_from_the_learned_potential_A": [[-3.6, 7.31, 7.38], [-1.8, 6.18, 7.04], [-1.8, 8.63, 7.09], [-1.8, 4.76, 8.64], [-3.59, 5.95, 8.9], [-3.6, 8.59, 8.93], [-3.59, 7.75, 10.86], [-1.8, 6.8, 10.86], [-5.4, 4.19, 10.71], [-1.8, 5.2, 12.55], [-3.6, 6.24, 12.55], [-3.6, 8.84, 12.55], [-3.6, 7.8, 14.35], [-1.8, 6.76, 14.35], [-5.39, 4.16, 14.35], [-1.8, 5.2, 16.14], [-3.6, 6.24, 16.14], [-3.6, 8.84, 16.14], [-3.6, 7.8, 17.94], [-1.8, 6.76, 17.94], [-5.39, 4.16, 17.94], [-1.8, 5.2, 19.74], [-3.6, 6.24, 19.74], [-3.6, 8.84, 19.74], [-3.6, 7.74, 21.46], [-1.8, 6.8, 21.49], [-5.33, 4.18, 21.55], [-1.83, 4.98, 23.53], [-3.61, 6.16, 23.35], [-3.54, 8.78, 23.29], [-3.61, 7.67, 24.95], [-1.87, 6.46, 25.17], [-1.75, 8.99, 25.14], [-0.0, 2.11, 7.38], [-5.39, 6.18, 7.04], [1.8, 3.43, 7.09], [-5.39, 4.76, 8.64], [0.0, 0.75, 8.9], [-0.0, 3.39, 8.93], [0.0, 2.55, 10.86], [-5.39, 6.8, 10.86], [1.8, 4.19, 10.71], [-5.39, 5.2, 12.55], [0.0, 1.04, 12.55], [0.0, 3.64, 12.55], [0.0, 2.6, 14.35], [-5.39, 6.76, 14.35], [1.8, 4.16, 14.35], [-5.39, 5.2, 16.14], [0.0, 1.04, 16.14], [0.0, 3.64, 16.14], [0.0, 2.6, 17.94], [-5.39, 6.76, 17.94], [1.8, 4.16, 17.94], [-5.39, 5.2, 19.74], [0.0, 1.04, 19.74], [0.0, 3.64, 19.74], [-0.01, 2.57, 21.47], [-5.4, 6.76, 21.51], [1.78, 4.16, 21.56], [-5.36, 5.02, 23.44], [0.05, 0.92, 23.39], [-0.12, 3.53, 23.32], [0.01, 2.35, 24.96], [-5.36, 6.44, 25.21], [1.75, 3.72, 25.01], [-0.0, 7.31, 7.38], [1.8, 6.18, 7.04], [-1.8, 3.43, 7.09], [1.8, 4.76, 8.64], [0.0, 5.95, 8.9], [-3.6, 3.39, 8.93], [0.0, 7.75, 10.86], [-1.8, 1.6, 10.86], [-1.8, 4.19, 10.71], [1.8, 5.2, 12.55], [0.0, 6.24, 12.55], [-3.6, 3.64, 12.55], [-3.6, 2.6, 14.35], [-1.8, 1.56, 14.35], [-1.8, 4.16, 14.35], [1.8, 5.2, 16.14], [0.0, 6.24, 16.14], [-3.6, 3.64, 16.14], [-3.6, 2.6, 17.94], [-1.8, 1.56, 17.94], [-1.8, 4.16, 17.94], [1.8, 5.2, 19.74], [0.0, 6.24, 19.74], [-3.6, 3.64, 19.74], [0.01, 7.78, 21.46], [-1.8, 1.56, 21.54], [-1.83, 4.2, 21.54], [1.8, 5.03, 23.48], [-0.04, 6.09, 23.38], [-3.53, 3.53, 23.36], [-0.03, 7.47, 24.97], [1.8, 6.48, 25.08], [-1.76, 3.79, 25.28], [-5.29, 6.98, 48.93], [-3.7, 9.26, 48.96], [1.78, 5.49, 47.07], [-0.05, 2.86, 47.06], [-5.45, 6.71, 44.69], [-3.5, 9.56, 44.69], [1.82, 5.54, 42.64], [0.02, 2.94, 42.64], [-5.37, 6.84, 40.51], [-3.57, 9.44, 40.51], [1.82, 5.54, 38.38], [0.02, 2.94, 38.38], [-5.37, 6.84, 36.24], [-3.57, 9.44, 36.24], [1.82, 5.54, 34.11], [0.02, 2.94, 34.11], [-5.37, 6.63, 31.97], [-3.54, 9.57, 31.98], [2.02, 5.65, 29.04], [0.21, 2.34, 27.98], [-5.17, 5.08, 27.14], [-3.75, 8.68, 27.7], [-1.7, 4.38, 48.93], [-0.1, 6.66, 48.96], [-1.81, 8.09, 47.07], [-3.64, 5.46, 47.06], [-1.85, 4.11, 44.69], [0.1, 6.96, 44.69], [-1.77, 8.14, 42.64], [-3.57, 5.54, 42.64], [-1.77, 4.24, 40.51], [0.02, 6.84, 40.51], [-1.77, 8.14, 38.38], [-3.57, 5.54, 38.38], [-1.77, 4.24, 36.24], [0.02, 6.84, 36.24], [-1.77, 8.14, 34.11], [-3.57, 5.54, 34.11], [-1.94, 4.18, 32.05], [0.11, 6.94, 32.06], [-1.98, 7.9, 29.97], [-3.57, 5.45, 30.04], [-1.69, 4.43, 27.47], [-0.01, 7.38, 27.75]], "relaxed_positions_A": [[-3.6, 7.31, 7.38], [-1.8, 6.18, 7.04], [-1.8, 8.63, 7.09], [-1.8, 4.76, 8.64], [-3.59, 5.95, 8.9], [-3.6, 8.59, 8.93], [-3.59, 7.75, 10.86], [-1.8, 6.8, 10.86], [-5.4, 4.19, 10.71], [-1.8, 5.2, 12.55], [-3.6, 6.24, 12.55], [-3.6, 8.84, 12.55], [-3.6, 7.8, 14.35], [-1.8, 6.76, 14.35], [-5.39, 4.16, 14.35], [-1.8, 5.2, 16.14], [-3.6, 6.24, 16.14], [-3.6, 8.84, 16.14], [-3.6, 7.8, 17.94], [-1.8, 6.76, 17.94], [-5.39, 4.16, 17.94], [-1.8, 5.2, 19.74], [-3.6, 6.24, 19.74], [-3.6, 8.84, 19.74], [-3.6, 7.75, 21.47], [-1.79, 6.8, 21.47], [-5.34, 4.18, 21.55], [-1.83, 4.98, 23.54], [-3.61, 6.17, 23.34], [-3.54, 8.79, 23.31], [-3.6, 7.66, 24.97], [-1.86, 6.45, 25.16], [-1.73, 8.98, 25.14], [-0.0, 2.11, 7.38], [-5.39, 6.18, 7.04], [1.8, 3.43, 7.09], [-5.39, 4.76, 8.64], [0.0, 0.75, 8.9], [-0.0, 3.39, 8.93], [0.0, 2.55, 10.86], [-5.39, 6.8, 10.86], [1.8, 4.19, 10.71], [-5.39, 5.2, 12.55], [0.0, 1.04, 12.55], [0.0, 3.64, 12.55], [0.0, 2.6, 14.35], [-5.39, 6.76, 14.35], [1.8, 4.16, 14.35], [-5.39, 5.2, 16.14], [0.0, 1.04, 16.14], [0.0, 3.64, 16.14], [0.0, 2.6, 17.94], [-5.39, 6.76, 17.94], [1.8, 4.16, 17.94], [-5.39, 5.2, 19.74], [0.0, 1.04, 19.74], [0.0, 3.64, 19.74], [-0.01, 2.58, 21.48], [-5.4, 6.77, 21.49], [1.78, 4.16, 21.56], [-5.36, 5.02, 23.46], [0.05, 0.94, 23.37], [-0.12, 3.54, 23.33], [0.02, 2.34, 24.97], [-5.36, 6.43, 25.22], [1.75, 3.71, 25.01], [-0.0, 7.31, 7.38], [1.8, 6.18, 7.04], [-1.8, 3.43, 7.09], [1.8, 4.76, 8.64], [0.0, 5.95, 8.9], [-3.6, 3.39, 8.93], [0.0, 7.75, 10.86], [-1.8, 1.6, 10.86], [-1.8, 4.19, 10.71], [1.8, 5.2, 12.55], [0.0, 6.24, 12.55], [-3.6, 3.64, 12.55], [-3.6, 2.6, 14.35], [-1.8, 1.56, 14.35], [-1.8, 4.16, 14.35], [1.8, 5.2, 16.14], [0.0, 6.24, 16.14], [-3.6, 3.64, 16.14], [-3.6, 2.6, 17.94], [-1.8, 1.56, 17.94], [-1.8, 4.16, 17.94], [1.8, 5.2, 19.74], [0.0, 6.24, 19.74], [-3.6, 3.64, 19.74], [0.01, 7.78, 21.47], [-1.8, 1.57, 21.52], [-1.83, 4.2, 21.54], [1.8, 5.02, 23.49], [-0.04, 6.11, 23.36], [-3.53, 3.54, 23.36], [-0.03, 7.47, 24.97], [1.8, 6.47, 25.07], [-1.76, 3.78, 25.29], [-5.3, 6.93, 48.92], [-3.71, 9.21, 48.96], [1.77, 5.44, 47.06], [-0.06, 2.81, 47.06], [-5.46, 6.66, 44.69], [-3.51, 9.51, 44.68], [1.81, 5.49, 42.63], [0.01, 2.89, 42.63], [-5.38, 6.79, 40.5], [-3.58, 9.39, 40.5], [1.81, 5.49, 38.37], [0.01, 2.89, 38.37], [-5.38, 6.79, 36.24], [-3.58, 9.39, 36.24], [1.81, 5.49, 34.11], [0.01, 2.89, 34.11], [-5.38, 6.61, 31.99], [-3.59, 9.54, 31.95], [2.01, 5.61, 29.05], [0.22, 2.32, 27.97], [-5.13, 5.09, 27.19], [-3.72, 8.68, 27.69], [-1.71, 4.33, 48.92], [-0.11, 6.61, 48.96], [-1.83, 8.04, 47.06], [-3.65, 5.41, 47.06], [-1.86, 4.06, 44.69], [0.09, 6.91, 44.68], [-1.79, 8.09, 42.63], [-3.58, 5.49, 42.63], [-1.79, 4.19, 40.5], [0.01, 6.79, 40.5], [-1.79, 8.09, 38.37], [-3.58, 5.49, 38.37], [-1.79, 4.19, 36.24], [0.01, 6.79, 36.24], [-1.79, 8.09, 34.11], [-3.58, 5.49, 34.11], [-1.95, 4.12, 32.04], [0.09, 6.85, 32.02], [-1.98, 7.86, 30.03], [-3.59, 5.42, 30.05], [-1.73, 4.43, 27.51], [-0.01, 7.35, 27.75]], "largest_force_eV_per_A": 0.038}, "notes_on_the_results": {"warnings": ["Spin–orbit coupling may close or invert PbSe's gap, so its edges may be out by a few tenths of an eV.", "The joined cell has rearranged, moving an atom of Se in PbSe by 2.0 Å, and another search could end elsewhere.", "The comparison with measurements had no search of the whole zone, and took every spin–orbit shift from r²SCAN, so it doesn't test how the edges of PbSe are found here."]}, "run_times": ["structure search with the learned potential PET-MAD and D3 (143 atoms): 490 s on 16 vCPUs (AMD EPYC).", "r²SCAN+rVV10 potentials and edges of a bulk crystal in our DFT code, 2 runs (2 to 6 atoms): 4 s each on 16 vCPUs (AMD EPYC).", "HSE06 band edges of a bulk crystal in our DFT code, 2 runs (2 to 6 atoms): 6 s each on 16 vCPUs (AMD EPYC).", "r²SCAN+rVV10 relaxation of a slab in our DFT code, 3 runs (44 to 143 atoms): 40 to 622 s each on 16 vCPUs (AMD EPYC, Intel Xeon).", "r²SCAN+rVV10 single point of a slab in our DFT code, 3 runs (44 to 143 atoms): 29 to 354 s each on 16 vCPUs (AMD EPYC).", "HSE06 band edges of ZrO₂, at listed points and over the zone, in our DFT code (6 atoms): 6 s on 16 vCPUs (Intel Xeon).", "HSE06 band edges of PbSe, at listed points and over the zone, in our DFT code (2 atoms): 9 s on 16 vCPUs (Intel Xeon).", "HSE06 band edges of PbSe over the zone, without and with spin–orbit coupling, each started from r²SCAN, in our DFT code (2 atoms): 41 s on 16 vCPUs (Intel Xeon)."]}